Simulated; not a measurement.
{"series": "Thermal ALD from IrCp(CO)2 and O2 and then H2", "what_changes": "the film or its face", "about": "These values are gathered from the members' own records, and the series may have further members that aren't given here. A pair of members is compared in the methods that have both. The methods disagree on it if two put it in opposite orders, each by more than any stated margin, and it's otherwise too close to tell if one is within that margin. Signs are counted likewise. A percentage is null where the mean size is within the margin. Agreement between methods doesn't show that they're right.", "quantities": [{"quantity": "the lowest temperature at which the film grows, limited or not, in K", "methods_and_checks": ["Our own mean-field simulations of thermal ALD on one face of the film, every 25 °C from 50 to 650 °C, with rate constants from plane-wave DFT: rev-vdW-DF2's structures and vibrations, and each functional's single points. Doses are 10 Pa of the precursor for 2 s and 100 Pa of each co-reactant for 10 s. optB88-vdW is close kin to rev-vdW-DF2, and RPBE has no dispersion, which can give a molecule a false barrier to landing. The model has only the film's own surface and buries free carbon only where a quantity says so, so it can miss the decomposition that ends a real window. It assumes that by-products never return, so that an uphill cycle can run, that a dose of Si or B limits itself, and that just one layer of a compound film can react in a cycle, and mixes freely. It also assumes that H and a co-reactant's own species don't crowd the precursor's, though in DFT's layers they do. Many windows rest on that, so a note gives rev-vdW-DF2's value with shared crowding where it differs. Each cycle has its own list of steps, whose choice can change a carbon-bearing precursor's growth hundreds of times, and decide whether there is any. A full layer can jam, since a step's products need their whole size in it, which can give a false lack of growth. Growth can be very sensitive to those sizes: making one residue 7% smaller cut one cycle's a hundredfold, and giving fragments that differ only in H their own sizes, in place of one, moved some onsets by over 200 K, in several functionals alike. Growth counts as the film's where it's near its composition, the precursor doesn't go on depositing with its residues, and no one foreign solid stays favoured, with over one atom a nm² of its foreign elements on the face, through all the doses (in unlimited growth, the precursor's) of the last cycle, or of most of the last ones where they swing. One usually is after some dose, so a real film may be impure. Growth doesn't count as self-limited where a longer dose of the precursor, or of a co-reactant with Al or Zn, was found to raise the deposit steeply, to several layers. All four functionals put every checked deposition from a halide, a carbonyl or RuO4 too far uphill, by about half of its enthalpy's mean size, so a lack of growth, or etching, may be false even where they agree. This model missed our pass mark against published processes (70% of each outcome right, and temperatures within 50 K, better than guessing their median and 75% in order). So did an earlier version, whose cases guided its changes. It ran at its own doses, on flat faces, and is fitted to no case, but wasn't built blind to any. Growth counted, self-limited or not, at any temperature that the paper tried, unless one foreign solid stayed favoured. The figures are rev-vdW-DF2's. Its new cases are too few for a pass. Of 6 processes that grew the metal, it grew it in 3, but all of those are just old cases with one more dose. In 6 that grew an oxide or a nitride, it grew no metal, but nothing else either. For 7 precursors, its temperatures of decomposition were a mean 219 K from the published ones (42% of the absolute temperature; +162 K with its sign), or 120 K (23%; +40 K) if their carbon can become graphite, against 85 K for guessing their median. Many of the published ones are only upper bounds, and one is disputed. On the old cases, which are no test of the changes, it grew the metal in 19 of the 24 that did (RPBE in 4, and rev-vdW-DF2 in 2 if every adsorbate crowds every other), and wrongly in 3 of the 11 that didn't. It was off by 78 K (16%; +58 K) in 18 lowest reported temperatures of growth, against 47 K for guessing, and by 267 K (50%; +255 K) in 8 of decomposition, or 126 K (24%; +37 K) with graphite, against 86 K. Temperatures outside 50 to 650 °C count as those ends, and without graphite 9 of the 15 precursors didn't decompose below 650 °C. Most of the processes that grew the metal burn the ligands of Ru, Rh or Ir, and none confirms the model's growth from a chloride, or of a silicide or an aluminide. The model also missed our pass mark on published processes for Co, Cu, Ni, Pt, W and four nitrides, with no silicide or aluminide among them. They were listed beforehand, but the model was then changed after runs on closely related cycles, and a few weren't calculated. In rev-vdW-DF2 it grew the metal in 13 of 15 that did (7 if every adsorbate crowds every other, and 4 in RPBE), though two of those were only a Cu precursor's own decomposition. The count stayed at 13 until more of nitrogen's steps were added, which made it 14, but that came after these results had been seen, so the gain is no test. It grew the metal in just 2 of 12 more that had been set aside as poorer tests. It grew a conducting nitride in 2 of 10 that did, and only from 450 °C. Of 28 that gave an oxide, another nitride or nothing, it wrongly grew the conductor in 11 (4 with that crowding), and nothing in 14. With O₂ or O₃ as the only co-reactant, all 12 processes of Co, Cu, Ni and W really gave oxides, but it gave the metal in 7. It was off by a mean 122 K (23% of the absolute temperature; +89 K with its sign) in 11 lowest reported temperatures of growth, most of all on the nitrides, against 79 K for guessing their median. In 11 temperatures of decomposition, many only bounds and none on Cu or Ni, it was off by 264 K (51%; +264 K), or 135 K (26%; +84 K) with graphite, against 66 K. Those figures count as 650 °C the 2 that didn't grow below that, and the 7 that didn't decompose (1 with graphite)."], "members": [{"member": "Ir(100)", "note": "None up to 923 K in RPBE. Perhaps lower in rev-vdW-DF2 and optB88-vdW. At 225 °C rev-vdW-DF2 favours solid C after IrCp(CO)2, by 1.58 eV an atom; and IrO2 after O2, by 0.49 eV an atom. The model keeps such atoms on top, for another dose to remove, so a real film may be less pure, or that solid. As the precursor lands, a ligand already lets go of much of its hold on the metal, so its binding includes that, and its first barriers aren't those of the whole molecule. Whether a search finds such a form is partly chance, and can make similar precursors' binding differ by over 2 eV. The precursor's carbon has no sink in the model's main runs, so any that stays shuts the face, and limits the growth by assumption. A lack of deposition by the precursor alone, or a window's upper end, is therefore no sign that it's stable. Only bare C atoms and chains become graphite, so any other fragments can jam the face, and delay that by over 100 K. IrO2 or IrO3 leaves as fast as its vapour pressure in the model allows at 325 to 650 °C in rev-vdW-DF2; 500 to 650 °C in r²SCAN+rVV10; 350 to 650 °C in optB88-vdW. That rate is an upper bound, and the pressure can be several powers of ten off, so any etching, onset or end of growth there is unsure. Up to 400 °C the film is etched as IrO3 in only some functionals (400 °C in rev-vdW-DF2; 50 to 400 °C in RPBE), so that may be their error. At 50 °C that gas's vapour pressure is about 1e-21 Pa in rev-vdW-DF2, 1e-30 Pa in r²SCAN+rVV10, 1e-22 Pa in optB88-vdW and 1e2 Pa in RPBE.", "rev-vdW-DF2": 323.0, "r²SCAN+rVV10": 348.0, "optB88-vdW": 323.0}, {"member": "Ir(111)", "note": "None up to 923 K in RPBE. With shared crowding, none. The cycles already deposit from 423 K in rev-vdW-DF2 (solid C), and only the favouring of that solid keeps this from counting. How much of it would form wasn't calculated. At 275 °C rev-vdW-DF2 favours solid C after IrCp(CO)2, by 1.21 eV an atom; and IrO2 after O2, by 0.44 eV an atom. The model keeps such atoms on top, for another dose to remove, so a real film may be less pure, or that solid. As the precursor lands, a ligand already lets go of much of its hold on the metal, so its binding includes that, and its first barriers aren't those of the whole molecule. Whether a search finds such a form is partly chance, and can make similar precursors' binding differ by over 2 eV. The precursor's carbon has no sink in the model's main runs, so any that stays shuts the face, and limits the growth by assumption. A lack of deposition by the precursor alone, or a window's upper end, is therefore no sign that it's stable. In the other limit, if its carbon can also become graphite with no barrier, which may be too easy, the precursor alone first goes on depositing at 450 °C in rev-vdW-DF2. Only bare C atoms and chains become graphite, so any other fragments can jam the face, and delay that by over 100 K. IrO2 or IrO3 leaves as fast as its vapour pressure in the model allows at 325 to 650 °C in rev-vdW-DF2; 500 to 650 °C in r²SCAN+rVV10; 325 to 650 °C in optB88-vdW. That rate is an upper bound, and the pressure can be several powers of ten off, so any etching, onset or end of growth there is unsure. Up to 400 °C the film is etched as IrO3 in only some functionals (400 °C in rev-vdW-DF2; 50 to 400 °C in RPBE), so that may be their error. At 50 °C that gas's vapour pressure is about 1e-21 Pa in rev-vdW-DF2, 1e-30 Pa in r²SCAN+rVV10, 1e-22 Pa in optB88-vdW and 1e2 Pa in RPBE.", "rev-vdW-DF2": 448.0, "r²SCAN+rVV10": 423.0, "optB88-vdW": 448.0}, {"member": "Ir(211)", "note": "None up to 923 K in RPBE. The cycles already deposit from 348 K in rev-vdW-DF2 (solid C), 373 K in r²SCAN+rVV10 (solid C) and 323 K in optB88-vdW (solid C), and only the favouring of that solid keeps this from counting. How much of it would form wasn't calculated. At 300 °C rev-vdW-DF2 favours solid C after IrCp(CO)2, by 1.51 eV an atom; and IrO2 after O2, by 0.42 eV an atom. The model keeps such atoms on top, for another dose to remove, so a real film may be less pure, or that solid. In the model all sites are alike, and each fragment and top has the best place that was found, so on this face every site can act as the step's edge, and the terraces have no paths of their own. As the precursor lands, a ligand already lets go of much of its hold on the metal, so its binding includes that, and its first barriers aren't those of the whole molecule. Whether a search finds such a form is partly chance, and can make similar precursors' binding differ by over 2 eV. The precursor's carbon has no sink in the model's main runs, so any that stays shuts the face, and limits the growth by assumption. A lack of deposition by the precursor alone, or a window's upper end, is therefore no sign that it's stable. In the other limit, if its carbon can also become graphite with no barrier, which may be too easy, the precursor alone first goes on depositing at 425 °C in rev-vdW-DF2. Only bare C atoms and chains become graphite, so any other fragments can jam the face, and delay that by over 100 K. IrO2 or IrO3 leaves as fast as its vapour pressure in the model allows at 325 to 650 °C in rev-vdW-DF2; 500 to 650 °C in r²SCAN+rVV10; 325 to 650 °C in optB88-vdW. That rate is an upper bound, and the pressure can be several powers of ten off, so any etching, onset or end of growth there is unsure. Up to 400 °C the film is etched as IrO3 in only some functionals (100 to 400 °C in RPBE), so that may be their error. At 100 °C that gas's vapour pressure is about 1e-16 Pa in rev-vdW-DF2, 1e-25 Pa in r²SCAN+rVV10, 1e-17 Pa in optB88-vdW and 1e3 Pa in RPBE.", "rev-vdW-DF2": 373.0, "r²SCAN+rVV10": 548.0, "optB88-vdW": 373.0}], "agreement": {"margin": 25.0, "all methods": {"on_each_member's_sign": {"agree": 3, "disagree": 0}, "on_each_pair's_order": {"agree": 2, "disagree": 1}}, "r²SCAN+rVV10 against rev-vdW-DF2": {"on_each_member's_sign": {"agree": 3, "disagree": 0}, "on_each_pair's_order": {"agree": 2, "disagree": 1}, "mean_difference": 58.3, "mean_absolute_difference_as_percent_of_the_mean_size": 19.7, "mean_absolute_difference_in_changes_between_members_as_percent_of_their_mean_size": 160.0}, "optB88-vdW against rev-vdW-DF2": {"on_each_member's_sign": {"agree": 3, "disagree": 0}, "on_each_pair's_order": {"agree": 3, "disagree": 0}, "mean_difference": 0.0, "mean_absolute_difference_as_percent_of_the_mean_size": 0.0, "mean_absolute_difference_in_changes_between_members_as_percent_of_their_mean_size": 0.0}}}, {"quantity": "the lowest temperature at which the precursor by itself goes on depositing its metal, or a carbide, nitride, oxide or phosphide of it, in K", "methods_and_checks": ["Our own mean-field simulations of thermal ALD on one face of the film, every 25 °C from 50 to 650 °C, with rate constants from plane-wave DFT: rev-vdW-DF2's structures and vibrations, and each functional's single points. Doses are 10 Pa of the precursor for 2 s and 100 Pa of each co-reactant for 10 s. optB88-vdW is close kin to rev-vdW-DF2, and RPBE has no dispersion, which can give a molecule a false barrier to landing. The model has only the film's own surface and buries free carbon only where a quantity says so, so it can miss the decomposition that ends a real window. It assumes that by-products never return, so that an uphill cycle can run, that a dose of Si or B limits itself, and that just one layer of a compound film can react in a cycle, and mixes freely. It also assumes that H and a co-reactant's own species don't crowd the precursor's, though in DFT's layers they do. Many windows rest on that, so a note gives rev-vdW-DF2's value with shared crowding where it differs. Each cycle has its own list of steps, whose choice can change a carbon-bearing precursor's growth hundreds of times, and decide whether there is any. A full layer can jam, since a step's products need their whole size in it, which can give a false lack of growth. Growth can be very sensitive to those sizes: making one residue 7% smaller cut one cycle's a hundredfold, and giving fragments that differ only in H their own sizes, in place of one, moved some onsets by over 200 K, in several functionals alike. Growth counts as the film's where it's near its composition, the precursor doesn't go on depositing with its residues, and no one foreign solid stays favoured, with over one atom a nm² of its foreign elements on the face, through all the doses (in unlimited growth, the precursor's) of the last cycle, or of most of the last ones where they swing. One usually is after some dose, so a real film may be impure. Growth doesn't count as self-limited where a longer dose of the precursor, or of a co-reactant with Al or Zn, was found to raise the deposit steeply, to several layers. All four functionals put every checked deposition from a halide, a carbonyl or RuO4 too far uphill, by about half of its enthalpy's mean size, so a lack of growth, or etching, may be false even where they agree. This model missed our pass mark against published processes (70% of each outcome right, and temperatures within 50 K, better than guessing their median and 75% in order). So did an earlier version, whose cases guided its changes. It ran at its own doses, on flat faces, and is fitted to no case, but wasn't built blind to any. Growth counted, self-limited or not, at any temperature that the paper tried, unless one foreign solid stayed favoured. The figures are rev-vdW-DF2's. Its new cases are too few for a pass. Of 6 processes that grew the metal, it grew it in 3, but all of those are just old cases with one more dose. In 6 that grew an oxide or a nitride, it grew no metal, but nothing else either. For 7 precursors, its temperatures of decomposition were a mean 219 K from the published ones (42% of the absolute temperature; +162 K with its sign), or 120 K (23%; +40 K) if their carbon can become graphite, against 85 K for guessing their median. Many of the published ones are only upper bounds, and one is disputed. On the old cases, which are no test of the changes, it grew the metal in 19 of the 24 that did (RPBE in 4, and rev-vdW-DF2 in 2 if every adsorbate crowds every other), and wrongly in 3 of the 11 that didn't. It was off by 78 K (16%; +58 K) in 18 lowest reported temperatures of growth, against 47 K for guessing, and by 267 K (50%; +255 K) in 8 of decomposition, or 126 K (24%; +37 K) with graphite, against 86 K. Temperatures outside 50 to 650 °C count as those ends, and without graphite 9 of the 15 precursors didn't decompose below 650 °C. Most of the processes that grew the metal burn the ligands of Ru, Rh or Ir, and none confirms the model's growth from a chloride, or of a silicide or an aluminide. The model also missed our pass mark on published processes for Co, Cu, Ni, Pt, W and four nitrides, with no silicide or aluminide among them. They were listed beforehand, but the model was then changed after runs on closely related cycles, and a few weren't calculated. In rev-vdW-DF2 it grew the metal in 13 of 15 that did (7 if every adsorbate crowds every other, and 4 in RPBE), though two of those were only a Cu precursor's own decomposition. The count stayed at 13 until more of nitrogen's steps were added, which made it 14, but that came after these results had been seen, so the gain is no test. It grew the metal in just 2 of 12 more that had been set aside as poorer tests. It grew a conducting nitride in 2 of 10 that did, and only from 450 °C. Of 28 that gave an oxide, another nitride or nothing, it wrongly grew the conductor in 11 (4 with that crowding), and nothing in 14. With O₂ or O₃ as the only co-reactant, all 12 processes of Co, Cu, Ni and W really gave oxides, but it gave the metal in 7. It was off by a mean 122 K (23% of the absolute temperature; +89 K with its sign) in 11 lowest reported temperatures of growth, most of all on the nitrides, against 79 K for guessing their median. In 11 temperatures of decomposition, many only bounds and none on Cu or Ni, it was off by 264 K (51%; +264 K), or 135 K (26%; +84 K) with graphite, against 66 K. Those figures count as 650 °C the 2 that didn't grow below that, and the 7 that didn't decompose (1 with graphite)."], "members": [{"member": "Ir(100)", "note": "No temperature can be given in rev-vdW-DF2 and RPBE. With shared crowding, 798 K. As the precursor lands, a ligand already lets go of much of its hold on the metal, so its binding includes that, and its first barriers aren't those of the whole molecule. Whether a search finds such a form is partly chance, and can make similar precursors' binding differ by over 2 eV. The precursor's carbon has no sink in the model's main runs, so any that stays shuts the face, and limits the growth by assumption. A lack of deposition by the precursor alone, or a window's upper end, is therefore no sign that it's stable. Only bare C atoms and chains become graphite, so any other fragments can jam the face, and delay that by over 100 K.", "r²SCAN+rVV10": 848.0, "optB88-vdW": 773.0}, {"member": "Ir(111)", "note": "No temperature can be given in rev-vdW-DF2, r²SCAN+rVV10, optB88-vdW and RPBE. As the precursor lands, a ligand already lets go of much of its hold on the metal, so its binding includes that, and its first barriers aren't those of the whole molecule. Whether a search finds such a form is partly chance, and can make similar precursors' binding differ by over 2 eV. The precursor's carbon has no sink in the model's main runs, so any that stays shuts the face, and limits the growth by assumption. A lack of deposition by the precursor alone, or a window's upper end, is therefore no sign that it's stable. In the other limit, if its carbon can also become graphite with no barrier, which may be too easy, the precursor alone first goes on depositing at 450 °C in rev-vdW-DF2. Only bare C atoms and chains become graphite, so any other fragments can jam the face, and delay that by over 100 K."}, {"member": "Ir(211)", "note": "No temperature can be given in rev-vdW-DF2, r²SCAN+rVV10 and RPBE. In the model all sites are alike, and each fragment and top has the best place that was found, so on this face every site can act as the step's edge, and the terraces have no paths of their own. As the precursor lands, a ligand already lets go of much of its hold on the metal, so its binding includes that, and its first barriers aren't those of the whole molecule. Whether a search finds such a form is partly chance, and can make similar precursors' binding differ by over 2 eV. The precursor's carbon has no sink in the model's main runs, so any that stays shuts the face, and limits the growth by assumption. A lack of deposition by the precursor alone, or a window's upper end, is therefore no sign that it's stable. In the other limit, if its carbon can also become graphite with no barrier, which may be too easy, the precursor alone first goes on depositing at 425 °C in rev-vdW-DF2. Only bare C atoms and chains become graphite, so any other fragments can jam the face, and delay that by over 100 K.", "optB88-vdW": 773.0}]}, {"quantity": "the lowest temperature at which one dose of the precursor by itself leaves a C atom a nm² in broken ligands, in K", "methods_and_checks": ["Our own mean-field simulations of thermal ALD on one face of the film, every 25 °C from 50 to 650 °C, with rate constants from plane-wave DFT: rev-vdW-DF2's structures and vibrations, and each functional's single points. Doses are 10 Pa of the precursor for 2 s and 100 Pa of each co-reactant for 10 s. optB88-vdW is close kin to rev-vdW-DF2, and RPBE has no dispersion, which can give a molecule a false barrier to landing. The model has only the film's own surface and buries free carbon only where a quantity says so, so it can miss the decomposition that ends a real window. It assumes that by-products never return, so that an uphill cycle can run, that a dose of Si or B limits itself, and that just one layer of a compound film can react in a cycle, and mixes freely. It also assumes that H and a co-reactant's own species don't crowd the precursor's, though in DFT's layers they do. Many windows rest on that, so a note gives rev-vdW-DF2's value with shared crowding where it differs. Each cycle has its own list of steps, whose choice can change a carbon-bearing precursor's growth hundreds of times, and decide whether there is any. A full layer can jam, since a step's products need their whole size in it, which can give a false lack of growth. Growth can be very sensitive to those sizes: making one residue 7% smaller cut one cycle's a hundredfold, and giving fragments that differ only in H their own sizes, in place of one, moved some onsets by over 200 K, in several functionals alike. Growth counts as the film's where it's near its composition, the precursor doesn't go on depositing with its residues, and no one foreign solid stays favoured, with over one atom a nm² of its foreign elements on the face, through all the doses (in unlimited growth, the precursor's) of the last cycle, or of most of the last ones where they swing. One usually is after some dose, so a real film may be impure. Growth doesn't count as self-limited where a longer dose of the precursor, or of a co-reactant with Al or Zn, was found to raise the deposit steeply, to several layers. All four functionals put every checked deposition from a halide, a carbonyl or RuO4 too far uphill, by about half of its enthalpy's mean size, so a lack of growth, or etching, may be false even where they agree. This model missed our pass mark against published processes (70% of each outcome right, and temperatures within 50 K, better than guessing their median and 75% in order). So did an earlier version, whose cases guided its changes. It ran at its own doses, on flat faces, and is fitted to no case, but wasn't built blind to any. Growth counted, self-limited or not, at any temperature that the paper tried, unless one foreign solid stayed favoured. The figures are rev-vdW-DF2's. Its new cases are too few for a pass. Of 6 processes that grew the metal, it grew it in 3, but all of those are just old cases with one more dose. In 6 that grew an oxide or a nitride, it grew no metal, but nothing else either. For 7 precursors, its temperatures of decomposition were a mean 219 K from the published ones (42% of the absolute temperature; +162 K with its sign), or 120 K (23%; +40 K) if their carbon can become graphite, against 85 K for guessing their median. Many of the published ones are only upper bounds, and one is disputed. On the old cases, which are no test of the changes, it grew the metal in 19 of the 24 that did (RPBE in 4, and rev-vdW-DF2 in 2 if every adsorbate crowds every other), and wrongly in 3 of the 11 that didn't. It was off by 78 K (16%; +58 K) in 18 lowest reported temperatures of growth, against 47 K for guessing, and by 267 K (50%; +255 K) in 8 of decomposition, or 126 K (24%; +37 K) with graphite, against 86 K. Temperatures outside 50 to 650 °C count as those ends, and without graphite 9 of the 15 precursors didn't decompose below 650 °C. Most of the processes that grew the metal burn the ligands of Ru, Rh or Ir, and none confirms the model's growth from a chloride, or of a silicide or an aluminide. The model also missed our pass mark on published processes for Co, Cu, Ni, Pt, W and four nitrides, with no silicide or aluminide among them. They were listed beforehand, but the model was then changed after runs on closely related cycles, and a few weren't calculated. In rev-vdW-DF2 it grew the metal in 13 of 15 that did (7 if every adsorbate crowds every other, and 4 in RPBE), though two of those were only a Cu precursor's own decomposition. The count stayed at 13 until more of nitrogen's steps were added, which made it 14, but that came after these results had been seen, so the gain is no test. It grew the metal in just 2 of 12 more that had been set aside as poorer tests. It grew a conducting nitride in 2 of 10 that did, and only from 450 °C. Of 28 that gave an oxide, another nitride or nothing, it wrongly grew the conductor in 11 (4 with that crowding), and nothing in 14. With O₂ or O₃ as the only co-reactant, all 12 processes of Co, Cu, Ni and W really gave oxides, but it gave the metal in 7. It was off by a mean 122 K (23% of the absolute temperature; +89 K with its sign) in 11 lowest reported temperatures of growth, most of all on the nitrides, against 79 K for guessing their median. In 11 temperatures of decomposition, many only bounds and none on Cu or Ni, it was off by 264 K (51%; +264 K), or 135 K (26%; +84 K) with graphite, against 66 K. Those figures count as 650 °C the 2 that didn't grow below that, and the 7 that didn't decompose (1 with graphite)."], "members": [{"member": "Ir(100)", "note": "Perhaps lower in rev-vdW-DF2, r²SCAN+rVV10 and optB88-vdW. As the precursor lands, a ligand already lets go of much of its hold on the metal, so its binding includes that, and its first barriers aren't those of the whole molecule. Whether a search finds such a form is partly chance, and can make similar precursors' binding differ by over 2 eV. The precursor's carbon has no sink in the model's main runs, so any that stays shuts the face, and limits the growth by assumption. A lack of deposition by the precursor alone, or a window's upper end, is therefore no sign that it's stable. Only bare C atoms and chains become graphite, so any other fragments can jam the face, and delay that by over 100 K.", "rev-vdW-DF2": 323.0, "r²SCAN+rVV10": 323.0, "optB88-vdW": 323.0, "RPBE": 623.0}, {"member": "Ir(111)", "note": "Perhaps lower in rev-vdW-DF2, r²SCAN+rVV10 and optB88-vdW. With shared crowding, 373 K. As the precursor lands, a ligand already lets go of much of its hold on the metal, so its binding includes that, and its first barriers aren't those of the whole molecule. Whether a search finds such a form is partly chance, and can make similar precursors' binding differ by over 2 eV. The precursor's carbon has no sink in the model's main runs, so any that stays shuts the face, and limits the growth by assumption. A lack of deposition by the precursor alone, or a window's upper end, is therefore no sign that it's stable. In the other limit, if its carbon can also become graphite with no barrier, which may be too easy, the precursor alone first goes on depositing at 450 °C in rev-vdW-DF2. Only bare C atoms and chains become graphite, so any other fragments can jam the face, and delay that by over 100 K.", "rev-vdW-DF2": 323.0, "r²SCAN+rVV10": 323.0, "optB88-vdW": 323.0, "RPBE": 598.0}, {"member": "Ir(211)", "note": "Perhaps lower in rev-vdW-DF2, r²SCAN+rVV10, optB88-vdW and RPBE. In the model all sites are alike, and each fragment and top has the best place that was found, so on this face every site can act as the step's edge, and the terraces have no paths of their own. As the precursor lands, a ligand already lets go of much of its hold on the metal, so its binding includes that, and its first barriers aren't those of the whole molecule. Whether a search finds such a form is partly chance, and can make similar precursors' binding differ by over 2 eV. The precursor's carbon has no sink in the model's main runs, so any that stays shuts the face, and limits the growth by assumption. A lack of deposition by the precursor alone, or a window's upper end, is therefore no sign that it's stable. In the other limit, if its carbon can also become graphite with no barrier, which may be too easy, the precursor alone first goes on depositing at 425 °C in rev-vdW-DF2. Only bare C atoms and chains become graphite, so any other fragments can jam the face, and delay that by over 100 K.", "rev-vdW-DF2": 323.0, "r²SCAN+rVV10": 323.0, "optB88-vdW": 323.0, "RPBE": 323.0}], "agreement": {"margin": 25.0, "all methods but RPBE": {"on_each_member's_sign": {"agree": 3, "disagree": 0}, "on_each_pair's_order": {"agree": 0, "disagree": 0, "too_close_to_tell": 3}}, "all methods": {"on_each_member's_sign": {"agree": 3, "disagree": 0}, "on_each_pair's_order": {"agree": 0, "disagree": 0, "too_close_to_tell": 3}}, "r²SCAN+rVV10 against rev-vdW-DF2": {"on_each_member's_sign": {"agree": 3, "disagree": 0}, "on_each_pair's_order": {"agree": 0, "disagree": 0, "too_close_to_tell": 3}, "mean_difference": 0.0, "mean_absolute_difference_as_percent_of_the_mean_size": 0.0, "mean_absolute_difference_in_changes_between_members_as_percent_of_their_mean_size": null}, "optB88-vdW against rev-vdW-DF2": {"on_each_member's_sign": {"agree": 3, "disagree": 0}, "on_each_pair's_order": {"agree": 0, "disagree": 0, "too_close_to_tell": 3}, "mean_difference": 0.0, "mean_absolute_difference_as_percent_of_the_mean_size": 0.0, "mean_absolute_difference_in_changes_between_members_as_percent_of_their_mean_size": null}, "RPBE against rev-vdW-DF2": {"on_each_member's_sign": {"agree": 3, "disagree": 0}, "on_each_pair's_order": {"agree": 0, "disagree": 0, "too_close_to_tell": 3}, "mean_difference": 192.0, "mean_absolute_difference_as_percent_of_the_mean_size": 59.3, "mean_absolute_difference_in_changes_between_members_as_percent_of_their_mean_size": null}}}, {"quantity": "the lowest temperature at which the precursor by itself goes on depositing if its carbon can also become graphite with no barrier, in K", "methods_and_checks": ["Our own mean-field simulations of thermal ALD on one face of the film, every 25 °C from 50 to 650 °C, with rate constants from plane-wave DFT: rev-vdW-DF2's structures and vibrations, and each functional's single points. Doses are 10 Pa of the precursor for 2 s and 100 Pa of each co-reactant for 10 s. optB88-vdW is close kin to rev-vdW-DF2, and RPBE has no dispersion, which can give a molecule a false barrier to landing. The model has only the film's own surface and buries free carbon only where a quantity says so, so it can miss the decomposition that ends a real window. It assumes that by-products never return, so that an uphill cycle can run, that a dose of Si or B limits itself, and that just one layer of a compound film can react in a cycle, and mixes freely. It also assumes that H and a co-reactant's own species don't crowd the precursor's, though in DFT's layers they do. Many windows rest on that, so a note gives rev-vdW-DF2's value with shared crowding where it differs. Each cycle has its own list of steps, whose choice can change a carbon-bearing precursor's growth hundreds of times, and decide whether there is any. A full layer can jam, since a step's products need their whole size in it, which can give a false lack of growth. Growth can be very sensitive to those sizes: making one residue 7% smaller cut one cycle's a hundredfold, and giving fragments that differ only in H their own sizes, in place of one, moved some onsets by over 200 K, in several functionals alike. Growth counts as the film's where it's near its composition, the precursor doesn't go on depositing with its residues, and no one foreign solid stays favoured, with over one atom a nm² of its foreign elements on the face, through all the doses (in unlimited growth, the precursor's) of the last cycle, or of most of the last ones where they swing. One usually is after some dose, so a real film may be impure. Growth doesn't count as self-limited where a longer dose of the precursor, or of a co-reactant with Al or Zn, was found to raise the deposit steeply, to several layers. All four functionals put every checked deposition from a halide, a carbonyl or RuO4 too far uphill, by about half of its enthalpy's mean size, so a lack of growth, or etching, may be false even where they agree. This model missed our pass mark against published processes (70% of each outcome right, and temperatures within 50 K, better than guessing their median and 75% in order). So did an earlier version, whose cases guided its changes. It ran at its own doses, on flat faces, and is fitted to no case, but wasn't built blind to any. Growth counted, self-limited or not, at any temperature that the paper tried, unless one foreign solid stayed favoured. The figures are rev-vdW-DF2's. Its new cases are too few for a pass. Of 6 processes that grew the metal, it grew it in 3, but all of those are just old cases with one more dose. In 6 that grew an oxide or a nitride, it grew no metal, but nothing else either. For 7 precursors, its temperatures of decomposition were a mean 219 K from the published ones (42% of the absolute temperature; +162 K with its sign), or 120 K (23%; +40 K) if their carbon can become graphite, against 85 K for guessing their median. Many of the published ones are only upper bounds, and one is disputed. On the old cases, which are no test of the changes, it grew the metal in 19 of the 24 that did (RPBE in 4, and rev-vdW-DF2 in 2 if every adsorbate crowds every other), and wrongly in 3 of the 11 that didn't. It was off by 78 K (16%; +58 K) in 18 lowest reported temperatures of growth, against 47 K for guessing, and by 267 K (50%; +255 K) in 8 of decomposition, or 126 K (24%; +37 K) with graphite, against 86 K. Temperatures outside 50 to 650 °C count as those ends, and without graphite 9 of the 15 precursors didn't decompose below 650 °C. Most of the processes that grew the metal burn the ligands of Ru, Rh or Ir, and none confirms the model's growth from a chloride, or of a silicide or an aluminide. The model also missed our pass mark on published processes for Co, Cu, Ni, Pt, W and four nitrides, with no silicide or aluminide among them. They were listed beforehand, but the model was then changed after runs on closely related cycles, and a few weren't calculated. In rev-vdW-DF2 it grew the metal in 13 of 15 that did (7 if every adsorbate crowds every other, and 4 in RPBE), though two of those were only a Cu precursor's own decomposition. The count stayed at 13 until more of nitrogen's steps were added, which made it 14, but that came after these results had been seen, so the gain is no test. It grew the metal in just 2 of 12 more that had been set aside as poorer tests. It grew a conducting nitride in 2 of 10 that did, and only from 450 °C. Of 28 that gave an oxide, another nitride or nothing, it wrongly grew the conductor in 11 (4 with that crowding), and nothing in 14. With O₂ or O₃ as the only co-reactant, all 12 processes of Co, Cu, Ni and W really gave oxides, but it gave the metal in 7. It was off by a mean 122 K (23% of the absolute temperature; +89 K with its sign) in 11 lowest reported temperatures of growth, most of all on the nitrides, against 79 K for guessing their median. In 11 temperatures of decomposition, many only bounds and none on Cu or Ni, it was off by 264 K (51%; +264 K), or 135 K (26%; +84 K) with graphite, against 66 K. Those figures count as 650 °C the 2 that didn't grow below that, and the 7 that didn't decompose (1 with graphite)."], "members": [{"member": "Ir(100)", "note": "With shared crowding, 573 K. As the precursor lands, a ligand already lets go of much of its hold on the metal, so its binding includes that, and its first barriers aren't those of the whole molecule. Whether a search finds such a form is partly chance, and can make similar precursors' binding differ by over 2 eV. The precursor's carbon has no sink in the model's main runs, so any that stays shuts the face, and limits the growth by assumption. A lack of deposition by the precursor alone, or a window's upper end, is therefore no sign that it's stable. Only bare C atoms and chains become graphite, so any other fragments can jam the face, and delay that by over 100 K.", "rev-vdW-DF2": 523.0, "r²SCAN+rVV10": 523.0, "optB88-vdW": 623.0, "RPBE": 598.0}, {"member": "Ir(111)", "note": "As the precursor lands, a ligand already lets go of much of its hold on the metal, so its binding includes that, and its first barriers aren't those of the whole molecule. Whether a search finds such a form is partly chance, and can make similar precursors' binding differ by over 2 eV. The precursor's carbon has no sink in the model's main runs, so any that stays shuts the face, and limits the growth by assumption. A lack of deposition by the precursor alone, or a window's upper end, is therefore no sign that it's stable. In the other limit, if its carbon can also become graphite with no barrier, which may be too easy, the precursor alone first goes on depositing at 450 °C in rev-vdW-DF2. Only bare C atoms and chains become graphite, so any other fragments can jam the face, and delay that by over 100 K.", "rev-vdW-DF2": 723.0, "r²SCAN+rVV10": 748.0, "optB88-vdW": 723.0, "RPBE": 673.0}, {"member": "Ir(211)", "note": "In the model all sites are alike, and each fragment and top has the best place that was found, so on this face every site can act as the step's edge, and the terraces have no paths of their own. As the precursor lands, a ligand already lets go of much of its hold on the metal, so its binding includes that, and its first barriers aren't those of the whole molecule. Whether a search finds such a form is partly chance, and can make similar precursors' binding differ by over 2 eV. The precursor's carbon has no sink in the model's main runs, so any that stays shuts the face, and limits the growth by assumption. A lack of deposition by the precursor alone, or a window's upper end, is therefore no sign that it's stable. In the other limit, if its carbon can also become graphite with no barrier, which may be too easy, the precursor alone first goes on depositing at 425 °C in rev-vdW-DF2. Only bare C atoms and chains become graphite, so any other fragments can jam the face, and delay that by over 100 K.", "rev-vdW-DF2": 698.0, "r²SCAN+rVV10": 698.0, "optB88-vdW": 698.0, "RPBE": 648.0}], "agreement": {"margin": 25.0, "all methods but RPBE": {"on_each_member's_sign": {"agree": 3, "disagree": 0}, "on_each_pair's_order": {"agree": 2, "disagree": 0, "too_close_to_tell": 1}}, "all methods": {"on_each_member's_sign": {"agree": 3, "disagree": 0}, "on_each_pair's_order": {"agree": 2, "disagree": 0, "too_close_to_tell": 1}}, "r²SCAN+rVV10 against rev-vdW-DF2": {"on_each_member's_sign": {"agree": 3, "disagree": 0}, "on_each_pair's_order": {"agree": 2, "disagree": 0, "too_close_to_tell": 1}, "mean_difference": 8.33, "mean_absolute_difference_as_percent_of_the_mean_size": 1.3, "mean_absolute_difference_in_changes_between_members_as_percent_of_their_mean_size": 12.5}, "optB88-vdW against rev-vdW-DF2": {"on_each_member's_sign": {"agree": 3, "disagree": 0}, "on_each_pair's_order": {"agree": 2, "disagree": 0, "too_close_to_tell": 1}, "mean_difference": 33.3, "mean_absolute_difference_as_percent_of_the_mean_size": 5.1, "mean_absolute_difference_in_changes_between_members_as_percent_of_their_mean_size": 50.0}, "RPBE against rev-vdW-DF2": {"on_each_member's_sign": {"agree": 3, "disagree": 0}, "on_each_pair's_order": {"agree": 2, "disagree": 0, "too_close_to_tell": 1}, "mean_difference": -8.33, "mean_absolute_difference_as_percent_of_the_mean_size": 9.0, "mean_absolute_difference_in_changes_between_members_as_percent_of_their_mean_size": 62.5}}}, {"quantity": "the width of the film's window of self-limited growth up to 400 °C, in K (25 for each temperature in it)", "methods_and_checks": ["Our own mean-field simulations of thermal ALD on one face of the film, every 25 °C from 50 to 650 °C, with rate constants from plane-wave DFT: rev-vdW-DF2's structures and vibrations, and each functional's single points. Doses are 10 Pa of the precursor for 2 s and 100 Pa of each co-reactant for 10 s. optB88-vdW is close kin to rev-vdW-DF2, and RPBE has no dispersion, which can give a molecule a false barrier to landing. The model has only the film's own surface and buries free carbon only where a quantity says so, so it can miss the decomposition that ends a real window. It assumes that by-products never return, so that an uphill cycle can run, that a dose of Si or B limits itself, and that just one layer of a compound film can react in a cycle, and mixes freely. It also assumes that H and a co-reactant's own species don't crowd the precursor's, though in DFT's layers they do. Many windows rest on that, so a note gives rev-vdW-DF2's value with shared crowding where it differs. Each cycle has its own list of steps, whose choice can change a carbon-bearing precursor's growth hundreds of times, and decide whether there is any. A full layer can jam, since a step's products need their whole size in it, which can give a false lack of growth. Growth can be very sensitive to those sizes: making one residue 7% smaller cut one cycle's a hundredfold, and giving fragments that differ only in H their own sizes, in place of one, moved some onsets by over 200 K, in several functionals alike. Growth counts as the film's where it's near its composition, the precursor doesn't go on depositing with its residues, and no one foreign solid stays favoured, with over one atom a nm² of its foreign elements on the face, through all the doses (in unlimited growth, the precursor's) of the last cycle, or of most of the last ones where they swing. One usually is after some dose, so a real film may be impure. Growth doesn't count as self-limited where a longer dose of the precursor, or of a co-reactant with Al or Zn, was found to raise the deposit steeply, to several layers. All four functionals put every checked deposition from a halide, a carbonyl or RuO4 too far uphill, by about half of its enthalpy's mean size, so a lack of growth, or etching, may be false even where they agree. This model missed our pass mark against published processes (70% of each outcome right, and temperatures within 50 K, better than guessing their median and 75% in order). So did an earlier version, whose cases guided its changes. It ran at its own doses, on flat faces, and is fitted to no case, but wasn't built blind to any. Growth counted, self-limited or not, at any temperature that the paper tried, unless one foreign solid stayed favoured. The figures are rev-vdW-DF2's. Its new cases are too few for a pass. Of 6 processes that grew the metal, it grew it in 3, but all of those are just old cases with one more dose. In 6 that grew an oxide or a nitride, it grew no metal, but nothing else either. For 7 precursors, its temperatures of decomposition were a mean 219 K from the published ones (42% of the absolute temperature; +162 K with its sign), or 120 K (23%; +40 K) if their carbon can become graphite, against 85 K for guessing their median. Many of the published ones are only upper bounds, and one is disputed. On the old cases, which are no test of the changes, it grew the metal in 19 of the 24 that did (RPBE in 4, and rev-vdW-DF2 in 2 if every adsorbate crowds every other), and wrongly in 3 of the 11 that didn't. It was off by 78 K (16%; +58 K) in 18 lowest reported temperatures of growth, against 47 K for guessing, and by 267 K (50%; +255 K) in 8 of decomposition, or 126 K (24%; +37 K) with graphite, against 86 K. Temperatures outside 50 to 650 °C count as those ends, and without graphite 9 of the 15 precursors didn't decompose below 650 °C. Most of the processes that grew the metal burn the ligands of Ru, Rh or Ir, and none confirms the model's growth from a chloride, or of a silicide or an aluminide. The model also missed our pass mark on published processes for Co, Cu, Ni, Pt, W and four nitrides, with no silicide or aluminide among them. They were listed beforehand, but the model was then changed after runs on closely related cycles, and a few weren't calculated. In rev-vdW-DF2 it grew the metal in 13 of 15 that did (7 if every adsorbate crowds every other, and 4 in RPBE), though two of those were only a Cu precursor's own decomposition. The count stayed at 13 until more of nitrogen's steps were added, which made it 14, but that came after these results had been seen, so the gain is no test. It grew the metal in just 2 of 12 more that had been set aside as poorer tests. It grew a conducting nitride in 2 of 10 that did, and only from 450 °C. Of 28 that gave an oxide, another nitride or nothing, it wrongly grew the conductor in 11 (4 with that crowding), and nothing in 14. With O₂ or O₃ as the only co-reactant, all 12 processes of Co, Cu, Ni and W really gave oxides, but it gave the metal in 7. It was off by a mean 122 K (23% of the absolute temperature; +89 K with its sign) in 11 lowest reported temperatures of growth, most of all on the nitrides, against 79 K for guessing their median. In 11 temperatures of decomposition, many only bounds and none on Cu or Ni, it was off by 264 K (51%; +264 K), or 135 K (26%; +84 K) with graphite, against 66 K. Those figures count as 650 °C the 2 that didn't grow below that, and the 7 that didn't decompose (1 with graphite)."], "members": [{"member": "Ir(100)", "note": "With shared crowding, 225 K. The precursor's own deposition leaves 200 K of rev-vdW-DF2's window if its carbon can also become graphite with no barrier. At 225 °C rev-vdW-DF2 favours solid C after IrCp(CO)2, by 1.58 eV an atom; and IrO2 after O2, by 0.49 eV an atom. The model keeps such atoms on top, for another dose to remove, so a real film may be less pure, or that solid. As the precursor lands, a ligand already lets go of much of its hold on the metal, so its binding includes that, and its first barriers aren't those of the whole molecule. Whether a search finds such a form is partly chance, and can make similar precursors' binding differ by over 2 eV. The precursor's carbon has no sink in the model's main runs, so any that stays shuts the face, and limits the growth by assumption. A lack of deposition by the precursor alone, or a window's upper end, is therefore no sign that it's stable. Only bare C atoms and chains become graphite, so any other fragments can jam the face, and delay that by over 100 K. IrO2 or IrO3 leaves as fast as its vapour pressure in the model allows at 325 to 650 °C in rev-vdW-DF2; 500 to 650 °C in r²SCAN+rVV10; 350 to 650 °C in optB88-vdW. That rate is an upper bound, and the pressure can be several powers of ten off, so any etching, onset or end of growth there is unsure. Up to 400 °C the film is etched as IrO3 in only some functionals (400 °C in rev-vdW-DF2; 50 to 400 °C in RPBE), so that may be their error. At 50 °C that gas's vapour pressure is about 1e-21 Pa in rev-vdW-DF2, 1e-30 Pa in r²SCAN+rVV10, 1e-22 Pa in optB88-vdW and 1e2 Pa in RPBE.", "rev-vdW-DF2": 350.0, "r²SCAN+rVV10": 350.0, "optB88-vdW": 375.0, "RPBE": 0.0}, {"member": "Ir(111)", "note": "With shared crowding, 0 K. At 275 °C rev-vdW-DF2 favours solid C after IrCp(CO)2, by 1.21 eV an atom; and IrO2 after O2, by 0.44 eV an atom. The model keeps such atoms on top, for another dose to remove, so a real film may be less pure, or that solid. As the precursor lands, a ligand already lets go of much of its hold on the metal, so its binding includes that, and its first barriers aren't those of the whole molecule. Whether a search finds such a form is partly chance, and can make similar precursors' binding differ by over 2 eV. The precursor's carbon has no sink in the model's main runs, so any that stays shuts the face, and limits the growth by assumption. A lack of deposition by the precursor alone, or a window's upper end, is therefore no sign that it's stable. In the other limit, if its carbon can also become graphite with no barrier, which may be too easy, the precursor alone first goes on depositing at 450 °C in rev-vdW-DF2. Only bare C atoms and chains become graphite, so any other fragments can jam the face, and delay that by over 100 K. IrO2 or IrO3 leaves as fast as its vapour pressure in the model allows at 325 to 650 °C in rev-vdW-DF2; 500 to 650 °C in r²SCAN+rVV10; 325 to 650 °C in optB88-vdW. That rate is an upper bound, and the pressure can be several powers of ten off, so any etching, onset or end of growth there is unsure. Up to 400 °C the film is etched as IrO3 in only some functionals (400 °C in rev-vdW-DF2; 50 to 400 °C in RPBE), so that may be their error. At 50 °C that gas's vapour pressure is about 1e-21 Pa in rev-vdW-DF2, 1e-30 Pa in r²SCAN+rVV10, 1e-22 Pa in optB88-vdW and 1e2 Pa in RPBE.", "rev-vdW-DF2": 225.0, "r²SCAN+rVV10": 275.0, "RPBE": 0.0}, {"member": "Ir(211)", "note": "With shared crowding, 150 K. At 300 °C rev-vdW-DF2 favours solid C after IrCp(CO)2, by 1.51 eV an atom; and IrO2 after O2, by 0.42 eV an atom. The model keeps such atoms on top, for another dose to remove, so a real film may be less pure, or that solid. In the model all sites are alike, and each fragment and top has the best place that was found, so on this face every site can act as the step's edge, and the terraces have no paths of their own. As the precursor lands, a ligand already lets go of much of its hold on the metal, so its binding includes that, and its first barriers aren't those of the whole molecule. Whether a search finds such a form is partly chance, and can make similar precursors' binding differ by over 2 eV. The precursor's carbon has no sink in the model's main runs, so any that stays shuts the face, and limits the growth by assumption. A lack of deposition by the precursor alone, or a window's upper end, is therefore no sign that it's stable. In the other limit, if its carbon can also become graphite with no barrier, which may be too easy, the precursor alone first goes on depositing at 425 °C in rev-vdW-DF2. Only bare C atoms and chains become graphite, so any other fragments can jam the face, and delay that by over 100 K. IrO2 or IrO3 leaves as fast as its vapour pressure in the model allows at 325 to 650 °C in rev-vdW-DF2; 500 to 650 °C in r²SCAN+rVV10; 325 to 650 °C in optB88-vdW. That rate is an upper bound, and the pressure can be several powers of ten off, so any etching, onset or end of growth there is unsure. Up to 400 °C the film is etched as IrO3 in only some functionals (100 to 400 °C in RPBE), so that may be their error. At 100 °C that gas's vapour pressure is about 1e-16 Pa in rev-vdW-DF2, 1e-25 Pa in r²SCAN+rVV10, 1e-17 Pa in optB88-vdW and 1e3 Pa in RPBE.", "rev-vdW-DF2": 225.0, "r²SCAN+rVV10": 150.0, "optB88-vdW": 275.0, "RPBE": 0.0}]}]}